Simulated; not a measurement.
{"formula": "Fr2KGaCl6", "space_group": "Fm-3m", "property": "effective masses", "method": {"name": "r²SCAN+rVV10 without spin–orbit coupling or phonons, as the bare bands' conductivity masses, averaged over each edge's carriers at 300 K", "program": "The DFT code and BoltzTraP2 26.3.1"}, "notes": ["The distance to the next band is the least at one k-point, among the states within 0.1 eV of the edge.", "Spin–orbit coupling on its heavy atoms can change the masses markedly.", "Spin–orbit coupling splits a degenerate valence top, and in our tests on nine cubic crystals made the holes' density-of-states mass 1.8 times lighter.", "The remaining notes are on the crystal's structure and ground state.", "Nearly all the compounds of Fr from which the hull is built are copies of like elements' compounds, so a missing competing phase is likelier than usual.", "The gap of a halide in r²SCAN+rVV10 is typically 25 to 35% too narrow, by our tests."], "caution": "Some of these results are doubtful; see the notes after them.", "values": {"electron_mass_mₑ": 0.59, "electron_density_of_states_mass_mₑ": 0.57, "effective_density_of_conduction_states_at_300_K_per_cm3": 1.1e+19, "conduction_bottom_at": "Γ", "distance_to_the_next_conduction_band_eV": 2.13, "hole_mass_mₑ": 3.4, "hole_density_of_states_mass_mₑ": 11, "effective_density_of_valence_states_at_300_K_per_cm3": 9.7e+20, "valence_top_at": "Γ", "distance_to_the_next_valence_band_eV": 0.0}, "structure": {"cell": {"a": 10.657}, "sites": [["Fr", "8c", 0.25, 0.25, 0.25], ["K", "4a", 0, 0, 0], ["Ga", "4b", 0.5, 0.5, 0.5], ["Cl", "24e", 0.2774, 0, 0]], "relaxed_in": "r²SCAN+rVV10", "starting_structure": "a guess, made by putting other elements into another crystal's structure, with its cell estimated from like compounds, by learned potentials and a fit to DFT's volumes"}, "ground_state": {"method": "r²SCAN+rVV10", "program": "dft", "energy_above_hull_meV_per_atom": 10, "magnetic_order": "none"}, "notes_on_the_results": {"notes": ["Three bands meet at the valence top, to within 5 meV."], "on_the_method": {"known_error": "We have no test on bands as narrow as its holes', whose masses depend strongly on the functional, and whose real carriers often hop as small polarons, while in our tests the electrons' masses of 12 semiconductors were 8% off HSE06's."}}, "run_times": {"this_property": ["r²SCAN+rVV10 single point with band energies, 3 runs (10 atoms, 3×3×3 k-mesh): from 16 s (bands at 3 k-points) to 23 s (bands at 1 k-point) on 4 vCPUs (Intel Xeon), summing to 60 s.", "r²SCAN+rVV10 single point with band energies, 4 runs (10 atoms, 3×3×3 k-mesh): from 12 s (bands at 84 k-points) to 37 s (bands at 320 k-points) on 16 vCPUs, summing to 78 s.", "BoltzTraP2, band interpolation and Boltzmann transport (10 atoms, 7 bands, 154 irreducible k-points): 8 s on 4 vCPUs (Intel Xeon).", "Together these used 25 vCPU-minutes."]}}